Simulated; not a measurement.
{"series": "Wet etching by H₃O⁺ (hydrolysis), with no further water molecules: Si(OH)₃ bound to N", "what_changes": "the group that leaves", "about": "These values are gathered from the members' own records, and the series may have further members that aren't given here. A pair of members is compared in the methods that have both. The methods disagree on it if two put it in opposite orders, each by more than any stated margin, and it's otherwise too close to tell if one is within that margin. Signs are counted likewise. A percentage is null where the mean size is within the margin. Agreement between methods doesn't show that they're right.", "quantities": [{"quantity": "the free-energy barrier at 25 °C, in kJ/mol, as the largest rise from the separate reactants, their complex or an intermediate", "methods_and_checks": ["Each cluster is a free molecule, whose name gives the bond that breaks after a dash, or as atoms 1 and 2 of its SMILES, and one step's rate isn't a film's etch rate. The functionals' values are def2-TZVPD single points by PySCF 2.15.1, in SMD water unless another continuum is named, on B3LYP-D4's structures, which a learned potential proposed, and with B3LYP-D4's vibrations. Any CCSD(T) is Psi4 1.11's DLPNO, with MP2's correction to the basis limit and ωB97M-V's solvation. The separate reactants are the cluster alone, and the etchant with its waters, each at 1 mol/L but for water, which is pure. Every method's barrier is along the path whose top is the lowest found by ωB97M-V, though it may start from a minimum beside that path, and every method's highest free energy is on that same path, which needn't be the lowest by the other methods. These calculations missed their check against measurements. ωB97M-V's barriers are 13 kJ/mol (17%) off on average for molecules in water, and order 49 of 53 clearly different pairs rightly, but its differences are about as far off as the measured ones are large. Against films' etch rates it's 27 kJ/mol (30%) off for Si, Ge and their compounds, and 44 (54%) too low for metals' oxides. It orders only 24 of 35 clear pairs of films rightly, and wrongly makes nitride faster than silica in dilute HF, and Ge slower than Si in H₂O₂.", "The continuum alone hydrates a small ion too weakly, so with few waters the separate reactants lie too high, by tens of kJ/mol where there are none, and the levels above them are too low. The barrier can still be much higher, with so little water to carry a proton or hydrate the group that leaves.", "Water's own path also runs in such a bath, so a barrier above water's doesn't mean that this etchant slows the step."], "members": [{"member": "Si(OH)₃–NH₂", "note": "Associative.", "ωB97M-V": 69.3, "PBE0-D3(BJ)": 77.5, "r²SCAN-D4": 73.2, "LC-ωPBE-D3(BJ)": 76.9, "CCSD(T)": 73.4, "ωB97M-V in C-PCM": 74.1}, {"member": "Si(OH)₃–NHSiH₃", "note": "Associative.", "ωB97M-V": 52.8, "PBE0-D3(BJ)": 60.3, "r²SCAN-D4": 53.9, "LC-ωPBE-D3(BJ)": 59.1, "CCSD(T)": 57.0, "ωB97M-V in C-PCM": 57.8}], "agreement": {"margin": 4.0, "all methods": {"on_each_member's_sign": {"agree": 2, "disagree": 0}, "on_each_pair's_order": {"agree": 1, "disagree": 0}}, "PBE0-D3(BJ) against ωB97M-V": {"on_each_member's_sign": {"agree": 2, "disagree": 0}, "on_each_pair's_order": {"agree": 1, "disagree": 0}, "mean_difference": 7.85, "mean_absolute_difference_as_percent_of_the_mean_size": 12.9, "mean_absolute_difference_in_changes_between_members_as_percent_of_their_mean_size": 4.2}, "r²SCAN-D4 against ωB97M-V": {"on_each_member's_sign": {"agree": 2, "disagree": 0}, "on_each_pair's_order": {"agree": 1, "disagree": 0}, "mean_difference": 2.5, "mean_absolute_difference_as_percent_of_the_mean_size": 4.1, "mean_absolute_difference_in_changes_between_members_as_percent_of_their_mean_size": 17.0}, "LC-ωPBE-D3(BJ) against ωB97M-V": {"on_each_member's_sign": {"agree": 2, "disagree": 0}, "on_each_pair's_order": {"agree": 1, "disagree": 0}, "mean_difference": 6.95, "mean_absolute_difference_as_percent_of_the_mean_size": 11.4, "mean_absolute_difference_in_changes_between_members_as_percent_of_their_mean_size": 7.9}, "CCSD(T) against ωB97M-V": {"on_each_member's_sign": {"agree": 2, "disagree": 0}, "on_each_pair's_order": {"agree": 1, "disagree": 0}, "mean_difference": 4.15, "mean_absolute_difference_as_percent_of_the_mean_size": 6.8, "mean_absolute_difference_in_changes_between_members_as_percent_of_their_mean_size": 0.6}, "ωB97M-V in C-PCM against ωB97M-V": {"on_each_member's_sign": {"agree": 2, "disagree": 0}, "on_each_pair's_order": {"agree": 1, "disagree": 0}, "mean_difference": 4.9, "mean_absolute_difference_as_percent_of_the_mean_size": 8.0, "mean_absolute_difference_in_changes_between_members_as_percent_of_their_mean_size": 1.2}}}, {"quantity": "the path's highest free energy above the separate reactants at 25 °C, in kJ/mol", "methods_and_checks": ["Each cluster is a free molecule, whose name gives the bond that breaks after a dash, or as atoms 1 and 2 of its SMILES, and one step's rate isn't a film's etch rate. The functionals' values are def2-TZVPD single points by PySCF 2.15.1, in SMD water unless another continuum is named, on B3LYP-D4's structures, which a learned potential proposed, and with B3LYP-D4's vibrations. Any CCSD(T) is Psi4 1.11's DLPNO, with MP2's correction to the basis limit and ωB97M-V's solvation. The separate reactants are the cluster alone, and the etchant with its waters, each at 1 mol/L but for water, which is pure. Every method's barrier is along the path whose top is the lowest found by ωB97M-V, though it may start from a minimum beside that path, and every method's highest free energy is on that same path, which needn't be the lowest by the other methods. These calculations missed their check against measurements. ωB97M-V's barriers are 13 kJ/mol (17%) off on average for molecules in water, and order 49 of 53 clearly different pairs rightly, but its differences are about as far off as the measured ones are large. Against films' etch rates it's 27 kJ/mol (30%) off for Si, Ge and their compounds, and 44 (54%) too low for metals' oxides. It orders only 24 of 35 clear pairs of films rightly, and wrongly makes nitride faster than silica in dilute HF, and Ge slower than Si in H₂O₂.", "The continuum alone hydrates a small ion too weakly, so with few waters the separate reactants lie too high, by tens of kJ/mol where there are none, and the levels above them are too low. The barrier can still be much higher, with so little water to carry a proton or hydrate the group that leaves.", "Water's own path also runs in such a bath, so a barrier above water's doesn't mean that this etchant slows the step."], "members": [{"member": "Si(OH)₃–NH₂", "ωB97M-V": 4.0, "PBE0-D3(BJ)": 3.7, "r²SCAN-D4": 0.7, "LC-ωPBE-D3(BJ)": 6.7, "CCSD(T)": 7.6, "ωB97M-V in C-PCM": -17.3}, {"member": "Si(OH)₃–NHSiH₃", "ωB97M-V": 22.7, "PBE0-D3(BJ)": 22.3, "r²SCAN-D4": 20.0, "LC-ωPBE-D3(BJ)": 24.2, "CCSD(T)": 27.4, "ωB97M-V in C-PCM": 4.5}], "agreement": {"margin": 4.0, "all methods": {"on_each_member's_sign": {"agree": 1, "disagree": 1}, "on_each_pair's_order": {"agree": 1, "disagree": 0}}, "PBE0-D3(BJ) against ωB97M-V": {"on_each_member's_sign": {"agree": 1, "disagree": 0, "too_close_to_tell": 1}, "on_each_pair's_order": {"agree": 1, "disagree": 0}, "mean_difference": -0.35, "mean_absolute_difference_as_percent_of_the_mean_size": 2.6, "mean_absolute_difference_in_changes_between_members_as_percent_of_their_mean_size": 0.5}, "r²SCAN-D4 against ωB97M-V": {"on_each_member's_sign": {"agree": 1, "disagree": 0, "too_close_to_tell": 1}, "on_each_pair's_order": {"agree": 1, "disagree": 0}, "mean_difference": -3.0, "mean_absolute_difference_as_percent_of_the_mean_size": 22.5, "mean_absolute_difference_in_changes_between_members_as_percent_of_their_mean_size": 3.2}, "LC-ωPBE-D3(BJ) against ωB97M-V": {"on_each_member's_sign": {"agree": 1, "disagree": 0, "too_close_to_tell": 1}, "on_each_pair's_order": {"agree": 1, "disagree": 0}, "mean_difference": 2.1, "mean_absolute_difference_as_percent_of_the_mean_size": 15.7, "mean_absolute_difference_in_changes_between_members_as_percent_of_their_mean_size": 6.4}, "CCSD(T) against ωB97M-V": {"on_each_member's_sign": {"agree": 1, "disagree": 0, "too_close_to_tell": 1}, "on_each_pair's_order": {"agree": 1, "disagree": 0}, "mean_difference": 4.15, "mean_absolute_difference_as_percent_of_the_mean_size": 31.1, "mean_absolute_difference_in_changes_between_members_as_percent_of_their_mean_size": 5.9}, "ωB97M-V in C-PCM against ωB97M-V": {"on_each_member's_sign": {"agree": 1, "disagree": 0, "too_close_to_tell": 1}, "on_each_pair's_order": {"agree": 1, "disagree": 0}, "mean_difference": -19.8, "mean_absolute_difference_as_percent_of_the_mean_size": 147.9, "mean_absolute_difference_in_changes_between_members_as_percent_of_their_mean_size": 16.6}}}]}